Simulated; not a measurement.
{"material": "P4₂/mnm RuO₂(110) on P-4m2 HgCdTe₂(001) [zincblende (100)]", "family": "metals on semiconductors and insulators", "design": {"substrate": "HgCdTe2", "film": "RuO2", "fit": 1}, "method": "One abrupt interface between two stoichiometric slabs in vacuum, at 0 K, with the film strained to the substrate. Indices are on the axes of each space group's standard setting. Each crystal was relaxed beforehand in r²SCAN+rVV10 in VASP. The learned potential PET-MAD ranked its faces and endings, and with D3 chose the arrangement, and but for magnetic metals and some other magnets set the film's thinning and inner displacements and each slab's far face, which DFT holds as they are. r²SCAN+rVV10 in our DFT code (PAW, 480 eV, dipole correction) relaxed up to 6 Å on each side of the interface, and the same atoms of each slab alone, for up to three pairs of endings. The values are those of the pair with the highest work of separation less the cost of its two cuts, which is the potential's less what the bare slabs gain in DFT. Band edges are those of the unstrained bulk crystals in HSE06, plus any spin–orbit shift from r²SCAN in VASP, lined up by the atoms' potentials in each slab's middle, and followed to the interface along any field there.", "check_against_measurements": {"summary": "The barriers were compared with published measurements on 249 pairs, whatever face was measured and with a pair's two barriers related by its measured gap, and were 0.45 eV off for electrons and 0.53 for holes (root mean square), with the largest misses on wide gaps. Their differences between two substrates under one metal beat predicting none, though for electrons only narrowly without the gaps of over 5 eV, but those between two metals on one substrate didn't: they were 0.44 eV off against 0.38, though 70% of those measured at 0.2 eV or more had the right sign. The works were compared with those of 62 pairs, mostly from liquid drops on ceramics or glass and then raised by 28% (the median by which the solid metals' calculated surface energies exceed their liquids' measured surface tensions), and were 0.76 J/m² too high on average, most of all on nitrides, SiC and diamond, and their differences were worse than predicting none (1.04 against 0.54 J/m²). The dipole is unchecked. Where two metals' barriers were calculated to differ by 0.65 eV or more, the measured difference was typically a third of that, so a ranking of metals is the calculation's, and may not hold in real contacts. The 25 electron barriers that were calculated at 0.6 eV or less, with 1.5 eV or more for holes, were 0.5 eV too low on average. About a fifth of the library was added after this comparison: most of its magnets, ordered alloys and semimetals, every crystal of over 24 atoms, and those with Pr, Nd or a noble gas. Eleven electron barriers with those metals, seven of them Cr's, were then 0.77 eV off, or 0.43 without Cr on BN, which was 2.2 eV too low. Three more were stopped unfinished.", "properties": {"electron barrier": {"bar": "missed, with an error in a change of substrate of 0.63 eV, against a bar of 0.40 and 1.31 for predicting no change", "least_change_taken_as_resolved": "0.65 eV"}, "hole barrier": {"bar": "missed, with an error in a change of substrate of 0.80 eV, against a bar of 0.40 and 1.71 for predicting no change", "least_change_taken_as_resolved": "0.8 eV"}}, "failed": {"a barrier's change between two metals on one substrate": "an error of 0.44 eV, against a bar of 0.40 and 0.38 for predicting no change", "work of separation": "an error in a change of 1.04 J/m², against a bar of 0.45 and 0.54 for predicting no change"}}, "warnings": ["Spin–orbit coupling may close or invert HgCdTe₂'s gap, which these edges don't allow for, so they may be out by a few tenths of an eV.", "Under this face, HgCdTe₂'s ordered cell has planes with unlike shares of Hg and Cd, where a random alloy's are alike. So its bare levels and the values belong to this ordering and ending, and needn't be the alloy's.", "HgCdTe₂ is a small ordered cell, which stands for a crystal whose mixed atoms are usually disordered. Its gap and band edges may differ from a random one's by a few tenths of an eV.", "Nothing tests how far the two crystals would react in time, or whether this interface could be grown. Other faces, endings or oxygen contents can give very different values."], "caution": "Some of these results are doubtful; see the notes after them.", "substrate": {"formula": "HgCdTe2", "space_group": "P-4m2", "lattice_lengths_A": [4.609, 4.609, 6.555], "face": "(001)", "cells_in_the_ending": 2, "outer_planes_before_relaxing": "Hg, Te₂ at 1.6 Å", "on_the_relaxed_bare_face": "each element's outermost atom lies at a depth of 0.0 Å for Hg, 0.1 Å for Te and 1.8 Å for Cd", "hse06_gap_eV": 0.43, "r2scan_rvv10_gap_without_spin_orbit_coupling_eV": 0.29, "spin_orbit_coupling_included": true, "bare_ionisation_energy_eV": 5.08, "bare_electron_affinity_eV": 4.64}, "film": {"formula": "RuO2", "space_group": "P4_2/mnm", "lattice_lengths_A": [4.469, 4.469, 3.11], "face": "(110)", "cells_in_the_ending": 1, "outer_planes_before_relaxing": "O, Ru₂O₂ at 1.2 Å, O at 2.5 Å", "on_the_relaxed_bare_face": "each element's outermost atom lies at a depth of 0.0 Å for O and 1.0 Å for Ru", "note": "The lattice lengths are the unstrained crystal's, and the bare levels the strained film's.", "bare_work_function_eV": 5.58}, "fit": "2 cells of RuO₂(110) on 2 of HgCdTe₂(001), with [1-10] along [110], in 42.5 Å² and 80 atoms; the film is strained by +4.8% and +3.1% in the plane and −1.8% along its normal", "values": {"electron_barrier_eV": -0.48, "hole_barrier_eV": 0.91, "work_of_separation_J_per_m2": 0.6, "shortest_distance_across_A": 1.99, "interface_dipole_eV": 1.42}, "standard_errors": {"electron_barrier_eV": 0.48, "hole_barrier_eV": 0.48, "interface_dipole_eV": 0.48}, "definitions": {"electron_barrier_eV": "The substrate's conduction edge less the Fermi level.", "hole_barrier_eV": "The Fermi level less the substrate's valence edge.", "work_of_separation_J_per_m2": "The energy to part the interface into two relaxed slabs, with the film still strained.", "shortest_distance_across_A": "The shortest distance between an atom of the substrate and one of the film.", "interface_dipole_eV": "How far joining raises the film's levels against the substrate's, from where a common vacuum level puts them.", "standard_errors": "Rough allowances for tied endings, a field in a slab, charge in r²SCAN's bands or a semimetal's gap on the k-mesh. They aren't statistical, and leave out the method's own error."}, "search": ["the learned potential PET-MAD, with D3's dispersion, relaxed 32 placings, and has a work of separation of 0.53 J/m² for this one", "HgCdTe₂(001) is made neutral by a partly filled outer plane, and ends, before relaxing and in 2 cells of its face, in Hg, Te₂ at 1.6 Å", "RuO₂ ends, before relaxing and in one cell of its face, in O, Ru₂O₂ at 1.2 Å, O at 2.5 Å", "HgCdTe₂'s indices are on its ordered cell's axes, and its (001) is the (100) face of its parent zincblende"], "other_endings": [], "bonding": "shortest distance across 1.99 Å (O–Te, the film's atom first); contacts within 1.17 times their covalent radii and 0.7 Å of both atoms' shortest: O–Te 2.4 per nm² at 1.99 Å, O–Hg 2.4 per nm² at 2.28 Å, Ru–Te 2.4 per nm² at 2.91 Å", "structure": {"cell_A": [[4.609, 4.609, 0.0], [-4.609, 4.609, 0.0], [0.0, 0.0, 50.4]], "symbols": "Hg Te Te Cd Cd Te Te Hg Hg Te Te Cd Cd Te Te Hg Hg Te Te Cd Cd Te Te Hg Hg Te Te Cd Cd Te Te Hg O Ru Ru O O O O Ru Ru O O O O Ru Ru O O O O Ru Ru O O O O Ru Ru O O O O Ru Ru O O O O Ru Ru O O O O Ru Ru O O O", "substrate_atoms": 32, "positions_from_the_learned_potential_A": [[0.0, 0.0, 6.92], [0.0, 6.58, 7.03], [-0.0, 2.63, 7.04], [-2.3, 6.91, 8.73], [2.3, 6.9, 8.73], [2.32, 4.6, 10.36], [-2.32, 4.6, 10.36], [0.0, 0.0, 12.01], [0.0, 4.61, 12.01], [-0.0, 6.91, 13.65], [0.0, 2.3, 13.65], [-2.3, 6.91, 15.29], [2.3, 6.91, 15.29], [2.3, 4.61, 16.92], [-2.3, 4.61, 16.92], [0.0, 0.0, 18.56], [0.0, 4.61, 18.56], [-0.0, 6.91, 20.21], [0.0, 2.3, 20.21], [-2.3, 6.91, 21.84], [2.3, 6.91, 21.84], [2.3, 4.61, 23.47], [-2.3, 4.61, 23.47], [0.0, 0.0, 25.12], [0.0, 4.61, 25.12], [-0.02, 6.9, 26.79], [-0.03, 2.32, 26.81], [2.3, 2.55, 28.4], [2.25, 6.73, 28.41], [2.74, 4.66, 30.23], [-2.52, 4.65, 29.85], [0.1, 4.15, 30.31], [-0.46, 6.93, 43.48], [-2.76, 4.62, 42.28], [0.7, 5.77, 42.45], [-2.47, 2.6, 42.42], [-0.74, 4.32, 42.43], [-0.46, 6.92, 41.19], [-2.76, 4.62, 40.43], [-0.45, 6.92, 39.27], [-1.61, 3.46, 39.25], [-0.18, 4.89, 39.26], [1.58, 6.65, 39.26], [-2.76, 4.61, 38.07], [-0.45, 6.92, 37.34], [-2.76, 4.62, 36.14], [0.7, 5.76, 36.16], [-2.49, 2.58, 36.15], [-0.72, 4.35, 36.16], [-0.45, 6.92, 35.0], [-2.74, 4.64, 34.22], [-0.41, 6.96, 33.15], [-1.57, 3.45, 33.06], [-0.16, 4.94, 32.97], [1.61, 6.66, 33.05], [-2.84, 4.54, 31.81], [1.85, 4.62, 43.48], [-0.45, 2.31, 42.28], [3.0, 3.47, 42.45], [-0.16, 0.3, 42.42], [1.56, 2.02, 42.43], [1.85, 4.61, 41.19], [-0.46, 2.31, 40.43], [1.85, 4.62, 39.27], [0.7, 1.16, 39.25], [2.12, 2.58, 39.26], [3.88, 4.35, 39.26], [-0.46, 2.31, 38.07], [1.85, 4.62, 37.34], [-0.45, 2.31, 36.16], [3.0, 3.47, 36.16], [-0.18, 0.28, 36.15], [1.58, 2.04, 36.16], [1.84, 4.61, 34.97], [-0.42, 2.35, 34.23], [1.92, 4.64, 33.08], [0.7, 1.23, 33.04], [2.19, 2.61, 32.99], [3.94, 4.37, 33.1], [-0.41, 2.38, 31.86]], "relaxed_positions_A": [[0.0, 0.0, 6.92], [0.0, 6.58, 7.03], [-0.0, 2.63, 7.04], [-2.3, 6.91, 8.73], [2.3, 6.9, 8.73], [2.32, 4.6, 10.36], [-2.32, 4.6, 10.36], [0.0, 0.0, 12.01], [0.0, 4.61, 12.01], [0.0, 6.91, 13.65], [0.0, 2.3, 13.65], [-2.3, 6.91, 15.29], [2.3, 6.91, 15.29], [2.3, 4.61, 16.92], [-2.3, 4.61, 16.92], [0.0, 0.0, 18.56], [0.0, 4.61, 18.56], [0.0, 6.91, 20.21], [0.0, 2.3, 20.21], [-2.3, 6.91, 21.84], [2.3, 6.91, 21.84], [2.3, 4.61, 23.47], [-2.3, 4.61, 23.47], [0.0, 0.0, 25.12], [0.0, 4.61, 25.12], [-0.09, 6.9, 26.78], [-0.07, 2.33, 26.79], [2.23, 2.71, 28.42], [2.17, 6.8, 28.43], [2.87, 4.79, 30.24], [-2.34, 4.73, 29.82], [0.26, 4.05, 30.44], [-0.45, 6.9, 43.4], [-2.75, 4.59, 42.2], [0.7, 5.75, 42.37], [-2.46, 2.58, 42.34], [-0.74, 4.3, 42.35], [-0.45, 6.89, 41.11], [-2.76, 4.59, 40.35], [-0.45, 6.89, 39.19], [-1.6, 3.44, 39.17], [-0.18, 4.86, 39.18], [1.58, 6.62, 39.18], [-2.76, 4.59, 37.99], [-0.45, 6.89, 37.26], [-2.76, 4.59, 36.06], [0.7, 5.73, 36.08], [-2.49, 2.55, 36.07], [-0.72, 4.33, 36.08], [-0.45, 6.89, 34.93], [-2.73, 4.62, 34.16], [-0.4, 6.94, 33.08], [-1.57, 3.43, 33.0], [-0.18, 4.91, 32.91], [1.63, 6.66, 32.99], [-2.8, 4.54, 31.75], [1.85, 4.59, 43.4], [-0.45, 2.28, 42.2], [3.0, 3.44, 42.37], [-0.16, 0.27, 42.34], [1.56, 1.99, 42.35], [1.85, 4.59, 41.11], [-0.45, 2.29, 40.35], [1.85, 4.59, 39.19], [0.7, 1.13, 39.17], [2.12, 2.55, 39.18], [3.89, 4.32, 39.18], [-0.45, 2.28, 37.99], [1.85, 4.59, 37.26], [-0.45, 2.28, 36.08], [3.0, 3.44, 36.08], [-0.19, 0.24, 36.07], [1.59, 2.02, 36.08], [1.84, 4.58, 34.89], [-0.41, 2.32, 34.17], [1.93, 4.63, 32.98], [0.73, 1.21, 32.98], [2.18, 2.58, 32.92], [3.97, 4.36, 33.04], [-0.42, 2.32, 31.77]], "largest_force_eV_per_A": 0.062}, "notes_on_the_results": {"known_limit": "Against measurements of liquid metals on crystals with a gap, this method's works of separation did worse than predicting no change. They are those of ideal, clean faces, and can be many times the measured ones, above all on diamond, SiC and nitrides. ", "warnings": ["HgCdTe₂'s bare levels, and so the dipole, are those of its partly filled plane, and may be far from a real surface's. So may the line-up, where the crystals hardly bond.", "The Fermi level has reached r²SCAN's own conduction band, whose carriers hold it back, so the barriers are less sure. The edges are read just behind the relaxed atoms.", "A negative barrier's size isn't reliable, since the edges were corrected after the charge had settled, and the k-mesh misses the band's extremum. It means that there is little or no barrier, and that the other is about the gap.", "The joined cell has rearranged, moving an atom of Hg in HgCdTe₂ by 1.4 Å, and another search could end elsewhere.", "Alone, the slab of HgCdTe₂ has rearranged, moving an atom of Hg by 1.5 Å. Its bare levels are that slab's, and the work is measured against it."]}, "run_times": ["structure search with the learned potential PET-MAD and D3 (80 atoms): 219 s on 16 vCPUs (AMD EPYC).", "r²SCAN+rVV10 potentials and edges of a bulk crystal in our DFT code (4 atoms): 4 s on 16 vCPUs (AMD EPYC).", "HSE06 band edges of a bulk crystal in our DFT code (4 atoms): 8 s on 16 vCPUs (AMD EPYC).", "r²SCAN+rVV10 relaxation of a slab in our DFT code, 3 runs (32 to 80 atoms): 81 to 978 s each on 16 vCPUs (Intel Xeon).", "r²SCAN+rVV10 single point of a slab in our DFT code, 3 runs (32 to 80 atoms): 36 to 279 s each on 16 vCPUs (AMD EPYC, Intel Xeon)."]}